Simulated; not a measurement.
{"series": "Competing phases: perovskite ATiO₃ with 4 Na for A and 4 Ta for Ti in 8 formula units, with its cations in a quasi-random order, stress-free", "what_changes": "A", "about": "These values are gathered from the members' own records, and the series may have further members that aren't given here. A pair of members is compared in the methods that have both. The methods disagree on it if two put it in opposite orders, each by more than any stated margin, and it's otherwise too close to tell if one is within that margin. Signs are counted likewise. A percentage is null where the mean size is within the margin. Agreement between methods doesn't show that they're right.", "quantities": [{"quantity": "its energy over the compounds into which it could split, in meV per formula unit", "methods_and_checks": ["DFT in VASP at 0 K, in small ordered cells, from structures that the learned potential PET-MAD proposed. Each functional has its own relaxations, but for HSE06, which is on the r²SCAN+rVV10 structures. For such cells it has no check against measurements. A doped cell is one arrangement in one shape of cell, either of which can decide the sign of a change."], "members": [{"member": "Ba", "note": "As the cell repeats, its added Na and Ta atoms form an endless network of sites under 4 Å apart.", "r²SCAN+rVV10": 168.8, "PBEsol": 108.4, "LDA": 143.6, "HSE06": 109.2}, {"member": "Ca", "note": "As the cell repeats, its added Na and Ta atoms form an endless network of sites under 4 Å apart. ", "r²SCAN+rVV10": 59.5, "PBEsol": 56.1, "LDA": 60.1, "HSE06": 50.9}, {"member": "Sr", "note": "As the cell repeats, its added Na and Ta atoms form an endless network of sites under 4 Å apart."}]}]}